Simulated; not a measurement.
{"film": "amorphous In–Ga–Zn oxide (In:Ga:Zn = 3:1:1)", "defect": "one added F", "series": "Added F atoms in amorphous In–Ga–Zn oxide (In:Ga:Zn = 3:1:1), from site to site", "method": "Plane-wave PAW DFT in our DFT code, at the one k-point (¼, ¼, ¼) and at the film's own fixed lattice. r²SCAN found the structures, with the middle of a smooth cutoff at 330 eV in the searches and then at 540 eV. HSE06, DD-PBE0 and HISS are single points at those structures, at 510 eV. DD-PBE0 has 1/ε∞ = 0.26 of exact exchange, by the film's calculated ε∞, and HISS is a double range-separated hybrid. An even number of electrons was relaxed without spin, and then tested for a lower magnetic state in r²SCAN, but not in the hybrids. \"HSE06, relaxed\" is no single point, but has each structure converged again in HSE06. At each charge DFT relaxed starting structures about the site. Where a first round of those gave a form of the wanted sort, with an even number of electrons, a learned potential proposed more. The lowest form of that sort was taken, which needn't be the lowest in the cell. Where hops were searched, it then settled, step by step, into any lower minimum that it reaches with its charge kept, either over less than 0.2 eV or, if that minimum is no hop away, by a way no higher than its lowest hop. The film wasn't annealed about it. Only the ion F⁻ was searched, between the film's atoms or in the place of an O that it pushes out. The first starts lay within about 3.5 Å of the chosen O, and were followed wherever they relaxed to. A hop moves the defect by over 1.5 Å, or changes which anions are bonded to each other. It keeps its charge all the way, and in r²SCAN has a barrier back of at least 0.15 eV. Ways on which the charge leaves for a band weren't aimed at, and don't count. A move of under 2.5 Å counts only if the ion both loses a metal and gains one. Changing places with an O was hardly searched. A hop may only cross the void that it's in, and leaving that can take several times as much, so the lowest doesn't show how mobile it is. A hop's barrier is r²SCAN's highest saddle over the start, with no zero-point energy or correction for images. Where it has several, those within 0.1 eV of that one were tested too, and some lower ones, as where its prefactor is large. Its rate adds the waiting time over any of them that lengthens the wait by a quarter or more in some method. An untested one may still be the slowest. A rate is along that one way, and counts no time in any minimum but the start. A hop's end may fall further. A single hop may be undone, so these aren't the activation energies of diffusion. Climbing-image nudged elastic bands (NEBs) ran towards the likeliest neighbouring minima. A saddle was sought at each hump, and any that converged was relaxed down both sides, until saddles, or NEBs with no hump, joined the two ends, or a few rounds had run. The lowest hops found are given, with each sort of end in turn. Rates are from harmonic transition-state theory with quantum modes and no thermal expansion, times Skodje and Truhlar's tunnelling factor for a parabolic barrier. A prefactor is one saddle's rate divided by exp(−barrier/kT), so it includes the zero-point energy, which the barrier leaves out. Every method's rate has r²SCAN's prefactor, in which any other mode within 15 cm⁻¹ of zero counts as 15. The modes are the whole cell's, at the lower cutoff. Structures and charges are r²SCAN's. A way that was still unjoined after a few rounds of NEBs was dropped, unless those put it under every joined hop, in which case more were run. In, Ga and Zn count as bonded to O, F or N within 2.65, 2.35 and 2.5 Å, and to Cl within 0.35 more. Two anions are bonded within 2.1 Å, or 2.3 with Cl. A metal's count of O leaves out an added O₂. Its bond to O is broken or made if it passes that length by 0.15 Å on both sides.", "film's_making": "The film is modelled by 8 cubic, periodic and stoichiometric cells of 168 atoms, with no surface and no hydrogen of their own. A learned potential cooled each from a melt, at 10 K/ps from 1,900 to 700 K, at no pressure. r²SCAN relaxed the cells to zero pressure, though a cube keeps a shear stress of about 1 GPa, and aged them: it put a vacancy (neutral, and +2) or a proton at each O, or a hydride beside each metal atom, relaxed, undid that and relaxed again, and kept any form that was over 0.04 eV lower with no O–O or metal–metal bond. A wider search can still find lower ones. A sputtered or ALD film isn't made so, and its structure may differ.", "known_errors": "At 14 sites of seven such defects in two compositions, r²SCAN's search was repeated with about twice the starts and paths. Two, of F and Cl in an O's place, found lower starts and hadn't ended. Of the others' 14 lowest barriers, eight stayed within 0.05 eV, and six fell, by 3 to 23%, so a lower hop is often missed. Converged again in cells four times as large, in r²SCAN at the lower cutoff, 13 barriers moved by 0.06 eV (root mean square; 4% of their mean), and one of them by about 20%. Another, which moves 26 atoms, didn't converge there. At the same structures, 94 r²SCAN barriers, none of them O₂'s, differed in VASP by 0.05 eV (root mean square; 4% of their mean), and the oxide ion's by 9%. Against the RPA at the same structures, 131 barriers of F, Cl, N₂ and the oxide ion differed by 8% in r²SCAN, 4% in HSE06, 5% in DD-PBE0 and 14% in HISS (root mean squares, over their mean of 1.3 eV). These defects' prefactors weren't tested, and nor was the harmonic approximation.", "lab_check": "We know of no measured barrier or rate that is surely this defect's, so these values are unchecked.", "cell": {"atoms": "In42 Ga14 Zn14 O98", "side_Å": 13.07, "film's_density_g/cm³": 6.27}, "site": "cell 5, site 107, an O that was chosen at random, apart from its cell's others", "charges": [{"charge": "−1", "start": {"it_is": "a fluoride ion", "its_anions": [{"atom": "F", "its_metals_(and_how_many_O_each_has)": "In at 2.20 Å (5 O), In at 2.26 Å (5 O)", "Bader_charge_e": -0.81}]}, "search": "21 relaxations at neighbouring places, 21 NEBs and 16 saddles, some of which may be the same", "hops": [{"hop": "F moves to another place", "its_move_Å": 3.23, "its_metals": {"kept": "In", "lost": "In", "gained": "InGa"}, "saddles_on_the_way": 1, "film's_change": {"furthest_move": "F by 3.23 Å", "move_over_0.5_Å": "1 F, 1 O and 1 Ga", "bonds_broken": "1 Ga–O and 1 Zn–O", "bonds_made": "1 Ga–O"}, "saddle": {"its_unstable_mode_moves_most": "F", "its_anions": [{"atom": "F", "its_metals_(and_how_many_O_each_has)": "Zn at 2.23 Å (3 O), In at 2.30 Å (4 O)", "Bader_charge_e": -0.82}], "atoms_within_3.5_Å_of_the_moving_F_xyz": "F 0.00 0.00 0.00; Zn 2.00 -0.98 -0.02; In -1.50 0.68 -1.60; O -0.59 -1.38 2.13; O -2.03 -1.25 -1.15; O -0.15 2.21 -1.47; In -0.99 0.61 2.49; O 2.67 0.76 -0.02; Zn 1.83 1.84 1.32; In -1.79 -2.26 0.69; In 1.97 1.90 -1.65; O 0.23 2.37 2.25; O 1.70 0.09 -2.85; O 2.00 -2.41 -1.38", "imaginary_wavenumber_cm⁻¹": 105}, "end": {"it_is": "a fluoride ion", "its_anions": [{"atom": "F", "its_metals_(and_how_many_O_each_has)": "Ga at 1.86 Å (3 O), In at 2.40 Å (4 O), In at 2.64 Å (5 O)", "Bader_charge_e": -0.81}]}, "end_over_the_start_eV": {"r²SCAN": 0.54, "HSE06": 0.53, "DD-PBE0": 0.54, "HISS": 0.6, "HSE06, relaxed": 0.53}, "barrier_eV": {"r²SCAN": 1.3, "HSE06": 1.27, "DD-PBE0": 1.28, "HISS": 1.27, "HSE06, relaxed": 1.25}, "barrier's_range_across_methods": {"eV": 0.04, "percent_of_their_mean": 3}, "zero-point_change_eV": -0.01, "rates": {"100 °C": {"prefactor_THz": 33.0, "log10_of_the_rate_per_second": {"r²SCAN": -4.0, "HSE06": -3.6, "DD-PBE0": -3.7, "HISS": -3.6, "HSE06, relaxed": -3.4}, "range_in_decades": 0.6}, "250 °C": {"prefactor_THz": 36.0, "log10_of_the_rate_per_second": {"r²SCAN": 1.1, "HSE06": 1.3, "DD-PBE0": 1.3, "HISS": 1.3, "HSE06, relaxed": 1.5}, "range_in_decades": 0.4}, "400 °C": {"prefactor_THz": 37.0, "log10_of_the_rate_per_second": {"r²SCAN": 3.9, "HSE06": 4.1, "DD-PBE0": 4.0, "HISS": 4.1, "HSE06, relaxed": 4.2}, "range_in_decades": 0.3}}}, {"hop": "F moves to another place", "its_move_Å": 4.55, "its_metals": {"kept": "none", "lost": "In2", "gained": "Zn3"}, "saddles_on_the_way": 1, "film's_change": {"furthest_move": "F by 4.55 Å", "move_over_0.5_Å": "1 F, 2 Zn and 2 O", "bonds_broken": "3 Zn–O", "bonds_made": "1 In–O and 1 Zn–O"}, "saddle": {"its_unstable_mode_moves_most": "F", "its_anions": [{"atom": "F", "its_metals_(and_how_many_O_each_has)": "Zn at 2.07 Å (4 O), Zn at 2.09 Å (4 O), Zn at 2.11 Å (4 O)", "Bader_charge_e": -0.81}], "atoms_within_3.5_Å_of_the_moving_F_xyz": "F 0.00 0.00 0.00; Zn 0.34 2.03 -0.23; Zn -0.41 -1.78 1.00; Zn 1.19 -0.62 -1.63; O -2.24 -1.03 0.49; O 1.40 1.27 -1.72; O 0.94 -2.53 -0.32; O 1.12 1.96 1.65; In -2.54 0.93 0.99; O 0.68 -1.05 2.60; O -1.31 2.67 0.67; O 3.14 -0.32 0.47; In 2.28 0.27 2.29", "imaginary_wavenumber_cm⁻¹": 74}, "end": {"it_is": "a fluoride ion", "its_anions": [{"atom": "F", "its_metals_(and_how_many_O_each_has)": "Zn at 2.05 Å (3 O), Zn at 2.05 Å (4 O), Zn at 2.10 Å (3 O)", "Bader_charge_e": -0.8}]}, "end_over_the_start_eV": {"r²SCAN": 1.22, "HSE06": 1.17, "DD-PBE0": 1.17, "HISS": 1.2, "HSE06, relaxed": 1.17}, "barrier_eV": {"r²SCAN": 1.4, "HSE06": 1.37, "DD-PBE0": 1.38, "HISS": 1.45, "HSE06, relaxed": 1.38}, "barrier's_range_across_methods": {"eV": 0.07, "percent_of_their_mean": 5}, "zero-point_change_eV": -0.02, "rates": {"100 °C": {"prefactor_THz": 16.0, "log10_of_the_rate_per_second": {"r²SCAN": -5.7, "HSE06": -5.4, "DD-PBE0": -5.4, "HISS": -6.3, "HSE06, relaxed": -5.4}, "range_in_decades": 1.0}, "250 °C": {"prefactor_THz": 15.0, "log10_of_the_rate_per_second": {"r²SCAN": -0.3, "HSE06": -0.1, "DD-PBE0": -0.1, "HISS": -0.8, "HSE06, relaxed": -0.1}, "range_in_decades": 0.7}, "400 °C": {"prefactor_THz": 15.0, "log10_of_the_rate_per_second": {"r²SCAN": 2.7, "HSE06": 2.9, "DD-PBE0": 2.9, "HISS": 2.3, "HSE06, relaxed": 2.9}, "range_in_decades": 0.5}}}], "barriers_of_the_other_hops_that_were_found,_in_r²SCAN_at_the_lower_cutoff_eV": [1.72, 2.18, 2.4]}], "note_on_the_runs": "A run of rough relaxations has up to four, with the time of all and the steps of the longest.", "run_times": ["rough r²SCAN relaxations of a search, in our DFT code, 6 runs (169 atoms): 309 to 1,377 s each on 4 vCPUs (AMD EPYC, Intel Xeon).", "rough r²SCAN bands, with their saddles and descents, in our DFT code, 21 runs (169 atoms): 230 to 9,061 s each on 4 vCPUs (AMD EPYC, Intel Xeon).", "r²SCAN saddle search and single point, in our DFT code, 2 runs (169 atoms): 251 to 277 s each on 8 vCPUs (AMD EPYC).", "single points in HSE06, DD-PBE0, HISS, with the search for lower states, in our DFT code, 4 runs (169 atoms): 743 to 2,225 s each on 16 vCPUs (AMD EPYC, Intel Xeon).", "HSE06 saddle search and single point, in our DFT code, 2 runs (169 atoms): 1,602 to 2,038 s each on 16 vCPUs (AMD EPYC, Intel Xeon).", "r²SCAN relaxation and single point, in our DFT code, 2 runs (169 atoms): 241 to 330 s each on 8 vCPUs (AMD EPYC, Intel Xeon).", "HSE06 relaxation and single point, in our DFT code (169 atoms): 494 s on 16 vCPUs (AMD EPYC).", "the whole cell's rough r²SCAN force constants, by finite differences, in our DFT code, 3 runs (169 atoms): 207 to 251 s each on one H100.", "HSE06 relaxation and single point, in our DFT code (169 atoms): 26 s on one H100."]}